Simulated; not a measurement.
{"material": "Fm-3m ZrO₂(111) on Fm-3m MgS(100)", "family": "junctions of semiconductors and insulators", "design": {"substrate": "MgS", "film": "ZrO2 Fm-3m", "fit": 1}, "method": "One abrupt interface between two stoichiometric slabs in vacuum, at 0 K, with the film strained to the substrate. Indices are on the axes of each space group's standard setting. Each crystal was relaxed beforehand in r²SCAN+rVV10 in VASP. The learned potential PET-MAD ranked its faces and endings, and with D3 chose the arrangement, and but for magnetic metals and some other magnets set the film's thinning and inner displacements and each slab's far face, which DFT holds as they are. r²SCAN+rVV10 in our DFT code (PAW, 480 eV, dipole correction) relaxed up to 6 Å on each side of the interface, and the same atoms of each slab alone, for up to three pairs of endings. The values are those of the pair with the highest work of separation less the cost of its two cuts, which is the potential's less what the bare slabs gain in DFT. Band edges are those of the unstrained bulk crystals in HSE06, plus any spin–orbit shift from r²SCAN in VASP, lined up by the atoms' potentials in each slab's middle, and followed to the interface along any field there.", "check_against_measurements": {"summary": "The valence offsets were compared with published measurements on 103 pairs, whatever face was measured, and the conduction offsets on 40, many of them derived from measured gaps. They were 0.91 and 0.93 eV off (root mean square). Half of the valence offsets were within 0.38 eV, but 19 missed by over 1 eV, and the worst by 3.9 eV. Sorted afterwards, those with a face that is said to be made neutral by a partly filled plane, or with a warning of a field, did no better than predicting no change, and those with a gap of over 6 eV were about 1.2 eV off. The work and the dipole are unchecked. About a fifth of the library was added after this comparison: most of its magnets, ordered alloys and semimetals, every crystal of over 24 atoms, and those with Pr, Nd or a noble gas.", "properties": {"valence offset": {"bar": "missed, with a mean error in a change of 0.92 eV, against a bar of 0.35 and 1.76 for predicting no change", "least_change_taken_as_resolved": "0.95 eV"}, "conduction offset": {"bar": "missed, with a mean error in a change of 0.70 eV, against a bar of 0.35 and 1.42 for predicting no change", "least_change_taken_as_resolved": "0.95 eV"}}}, "known_limit": "Our DFT code often warns that a k-mesh, which is shifted off Γ, lacks the crystal's symmetry. For 107 bulk crystals with that warning, the HSE06 gaps were within 0.1 eV of VASP's. Its effect on the slabs is untested.", "warnings": ["Nothing tests how far the two crystals would react in time, or whether this interface could be grown. Other faces, endings or oxygen contents can give very different values."], "substrate": {"formula": "MgS", "space_group": "Fm-3m", "lattice_lengths_A": [5.18, 5.18, 5.18], "face": "(100)", "cells_in_the_ending": 1, "outer_planes_before_relaxing": "MgS, MgS at 2.6 Å", "on_the_relaxed_bare_face": "each element's outermost atom lies at a depth of 0.0 Å for S and 0.2 Å for Mg", "hse06_gap_eV": 3.83, "r2scan_rvv10_gap_without_spin_orbit_coupling_eV": 3.46, "spin_orbit_coupling_included": false, "bare_ionisation_energy_eV": 5.99, "bare_electron_affinity_eV": 2.16}, "film": {"formula": "ZrO2", "space_group": "Fm-3m", "lattice_lengths_A": [5.081, 5.081, 5.081], "face": "(111)", "cells_in_the_ending": 1, "outer_planes_before_relaxing": "O, Zr at 0.7 Å, O at 1.5 Å, O at 2.9 Å", "on_the_relaxed_bare_face": "each element's outermost atom lies at a depth of 0.0 Å for O and 0.9 Å for Zr", "note": "The lattice lengths are the unstrained crystal's, and the bare levels the strained film's.", "hse06_gap_eV": 5.0, "r2scan_rvv10_gap_without_spin_orbit_coupling_eV": 3.89, "spin_orbit_coupling_included": true, "bare_ionisation_energy_eV": 7.91, "bare_electron_affinity_eV": 2.92}, "fit": "6 cells of ZrO₂(111) on 5 of MgS(100), with [10-1] along [011], in 67.1 Å² and 196 atoms; the film is strained by +2.0% and −1.9% in the plane and +0.2% along its normal", "values": {"valence_offset_eV": -1.94, "conduction_offset_eV": -0.78, "work_of_separation_J_per_m2": 0.58, "shortest_distance_across_A": 2.02, "interface_dipole_eV": -0.02, "alignment": "staggered (type II), with the lower conduction edge in ZrO₂ and the higher valence edge in MgS"}, "standard_errors": {}, "definitions": {"valence_offset_eV": "The film's valence edge less the substrate's.", "conduction_offset_eV": "The film's conduction edge less the substrate's.", "work_of_separation_J_per_m2": "The energy to part the interface into two relaxed slabs, with the film still strained.", "shortest_distance_across_A": "The shortest distance between an atom of the substrate and one of the film.", "interface_dipole_eV": "How far joining raises the film's levels against the substrate's, from where a common vacuum level puts them."}, "search": ["the learned potential PET-MAD, with D3's dispersion, relaxed 32 placings, and has a work of separation of 0.67 J/m² for this one", "MgS ends, before relaxing and in one cell of its face, in MgS, MgS at 2.6 Å", "ZrO₂ ends, before relaxing and in one cell of its face, in O, Zr at 0.7 Å, O at 1.5 Å, O at 2.9 Å"], "other_endings": [], "bonding": "shortest distance across 2.02 Å (O–Mg, the film's atom first); contacts within 1.17 times their covalent radii and 0.7 Å of both atoms' shortest: O–Mg 4.5 per nm² at 2.02–2.21 Å, Zr–S 4.5 per nm² at 2.85–3.25 Å", "structure": {"cell_A": [[3.663, 0.0, 0.0], [0.0, 18.315, 0.0], [0.0, 0.0, 50.4]], "symbols": "Mg S Mg S Mg S Mg S Mg S Mg S Mg S Mg S Mg S Mg S Mg S Mg S Mg S Mg S Mg S Mg S Mg S Mg S Mg S Mg S Mg S Mg S Mg S Mg S Mg S Mg S Mg S Mg S Mg S Mg S Mg S Mg S Mg S Mg S Mg S O Zr O O Zr O O Zr O O Zr O O Zr O O Zr O O Zr O O Zr O O Zr O O Zr O O Zr O O Zr O O Zr O O Zr O O Zr O O Zr O O Zr O O Zr O O Zr O O Zr O O Zr O O Zr O O Zr O O Zr O O Zr O O Zr O O Zr O O Zr O O Zr O O Zr O O Zr O O Zr O O Zr O O Zr O O Zr O O Zr O O Zr O O Zr O O Zr O O Zr O O Zr O O Zr O", "substrate_atoms": 70, "positions_from_the_learned_potential_A": [[3.66, 3.66, 6.81], [1.83, 1.83, 6.62], [1.83, 1.83, 9.23], [3.66, 3.66, 9.31], [0.0, 0.0, 11.88], [1.83, 1.83, 11.88], [1.83, 1.83, 14.47], [3.66, 0.0, 14.47], [0.0, 0.0, 17.06], [1.83, 1.83, 17.06], [1.81, 1.88, 19.64], [0.02, 0.01, 19.58], [0.01, 0.13, 22.06], [1.79, 1.83, 22.2], [3.66, 7.32, 6.81], [1.83, 5.49, 6.62], [1.83, 5.49, 9.23], [3.66, 7.32, 9.31], [0.0, 3.66, 11.88], [1.83, 5.49, 11.88], [1.83, 5.49, 14.47], [3.66, 3.66, 14.47], [0.0, 3.66, 17.06], [1.83, 5.49, 17.06], [1.82, 5.48, 19.7], [3.64, 3.65, 19.63], [0.03, 3.64, 22.31], [1.79, 5.41, 22.26], [3.66, 10.99, 6.81], [1.83, 9.15, 6.62], [1.83, 9.16, 9.23], [3.66, 10.99, 9.31], [0.0, 7.33, 11.88], [1.83, 9.16, 11.88], [1.83, 9.16, 14.47], [3.66, 7.33, 14.47], [0.0, 7.33, 17.06], [1.83, 9.16, 17.06], [1.84, 9.1, 19.67], [0.0, 7.28, 19.64], [3.5, 7.22, 22.34], [1.86, 9.12, 22.17], [3.66, 14.65, 6.81], [1.83, 12.82, 6.62], [1.83, 12.82, 9.23], [3.66, 14.65, 9.31], [0.0, 10.99, 11.88], [1.83, 12.82, 11.88], [1.83, 12.82, 14.47], [3.66, 10.99, 14.47], [0.0, 10.99, 17.06], [1.83, 12.82, 17.06], [1.82, 12.83, 19.71], [3.65, 10.99, 19.58], [0.06, 10.92, 22.08], [1.79, 12.8, 22.21], [3.66, 18.31, 6.81], [1.83, 16.48, 6.62], [1.83, 16.48, 9.23], [3.66, 18.31, 9.31], [0.0, 14.65, 11.88], [1.83, 16.48, 11.88], [1.83, 16.48, 14.47], [3.66, 14.65, 14.47], [0.0, 14.65, 17.06], [1.83, 16.48, 17.06], [1.87, 16.51, 19.68], [0.02, 14.71, 19.71], [0.03, 14.71, 22.35], [2.01, 16.71, 22.4], [2.71, 9.03, 43.78], [2.7, 10.99, 42.98], [0.88, 10.04, 42.24], [2.71, 10.99, 40.83], [0.87, 9.98, 40.08], [2.71, 8.96, 39.35], [0.87, 9.93, 37.89], [2.7, 8.92, 37.15], [2.7, 10.97, 36.41], [2.7, 8.91, 34.95], [2.7, 10.96, 34.21], [0.87, 9.95, 33.47], [2.7, 10.95, 32.01], [0.87, 9.94, 31.27], [2.7, 8.93, 30.53], [0.87, 9.83, 29.07], [2.71, 8.84, 28.42], [2.69, 10.9, 27.7], [2.72, 8.8, 26.24], [2.68, 10.87, 25.62], [0.81, 9.91, 24.75], [0.88, 5.98, 43.78], [0.87, 7.94, 42.98], [2.71, 6.99, 42.24], [0.87, 7.93, 40.83], [2.7, 6.92, 40.08], [0.87, 5.91, 39.35], [2.7, 6.88, 37.89], [0.87, 5.87, 37.15], [0.87, 7.91, 36.41], [0.87, 5.86, 34.95], [0.87, 7.9, 34.21], [2.7, 6.9, 33.47], [0.87, 7.89, 32.01], [2.7, 6.89, 31.27], [0.87, 5.88, 30.53], [2.73, 6.87, 29.13], [0.97, 5.81, 28.33], [0.88, 7.78, 27.57], [1.04, 5.73, 25.98], [0.86, 7.96, 25.46], [3.05, 6.97, 24.44], [2.71, 2.93, 43.78], [2.7, 4.89, 42.98], [0.88, 3.93, 42.24], [2.71, 4.88, 40.83], [0.87, 3.87, 40.08], [2.71, 2.86, 39.35], [0.87, 3.82, 37.89], [2.7, 2.82, 37.15], [2.7, 4.86, 36.41], [2.7, 2.81, 34.95], [2.7, 4.85, 34.21], [0.87, 3.84, 33.47], [2.7, 4.84, 32.01], [0.87, 3.83, 31.27], [2.7, 2.83, 30.53], [0.92, 3.68, 28.91], [2.77, 2.75, 28.24], [2.84, 4.98, 27.58], [2.35, 3.02, 26.2], [2.93, 4.88, 25.37], [0.36, 3.5, 24.34], [0.88, 18.19, 43.78], [0.87, 1.83, 42.98], [2.71, 0.88, 42.24], [0.87, 1.83, 40.83], [2.7, 0.82, 40.08], [0.87, 18.12, 39.35], [2.7, 0.77, 37.89], [0.87, 18.08, 37.15], [0.87, 1.81, 36.41], [0.87, 18.07, 34.95], [0.87, 1.8, 34.21], [2.7, 0.79, 33.47], [0.87, 1.79, 32.01], [2.7, 0.78, 31.27], [0.87, 18.09, 30.53], [2.66, 0.84, 29.07], [0.91, 18.02, 28.32], [0.71, 1.51, 27.29], [1.0, 17.59, 25.77], [1.06, 1.65, 25.21], [2.88, 0.74, 24.73], [2.71, 15.14, 43.78], [2.7, 17.1, 42.98], [0.88, 16.14, 42.24], [2.71, 17.09, 40.83], [0.87, 16.08, 40.08], [2.71, 15.07, 39.35], [0.87, 16.03, 37.89], [2.7, 15.03, 37.15], [2.7, 17.07, 36.41], [2.7, 15.02, 34.95], [2.7, 17.06, 34.21], [0.87, 16.05, 33.47], [2.7, 17.05, 32.01], [0.87, 16.04, 31.27], [2.7, 15.04, 30.53], [0.87, 15.98, 29.03], [2.68, 15.03, 28.33], [2.76, 17.15, 27.61], [2.5, 15.08, 26.23], [2.88, 16.84, 25.19], [0.37, 15.27, 24.26], [0.88, 12.08, 43.78], [0.87, 14.04, 42.98], [2.71, 13.09, 42.24], [0.87, 14.04, 40.83], [2.7, 13.03, 40.08], [0.87, 12.01, 39.35], [2.7, 12.98, 37.89], [0.87, 11.97, 37.15], [0.87, 14.02, 36.41], [0.87, 11.96, 34.95], [0.87, 14.01, 34.21], [2.7, 13.0, 33.47], [0.87, 14.0, 32.01], [2.7, 12.99, 31.27], [0.87, 11.98, 30.53], [2.67, 12.97, 29.08], [0.84, 11.95, 28.41], [0.79, 13.93, 27.61], [0.86, 11.78, 26.3], [0.9, 13.79, 25.51], [2.71, 12.84, 24.95]], "relaxed_positions_A": [[3.66, 3.66, 6.81], [1.83, 1.83, 6.62], [1.83, 1.83, 9.23], [3.66, 3.66, 9.31], [0.0, 0.0, 11.88], [1.83, 1.83, 11.88], [1.83, 1.83, 14.47], [3.66, 0.0, 14.47], [0.0, 0.0, 17.06], [1.83, 1.83, 17.06], [1.81, 1.88, 19.63], [0.02, 0.0, 19.6], [0.03, 0.12, 22.05], [1.78, 1.83, 22.25], [3.66, 7.32, 6.81], [1.83, 5.49, 6.62], [1.83, 5.49, 9.23], [3.66, 7.32, 9.31], [0.0, 3.66, 11.88], [1.83, 5.49, 11.88], [1.83, 5.49, 14.47], [3.66, 3.66, 14.47], [0.0, 3.66, 17.06], [1.83, 5.49, 17.06], [1.82, 5.48, 19.69], [3.64, 3.65, 19.66], [0.02, 3.63, 22.32], [1.8, 5.4, 22.34], [3.66, 10.99, 6.81], [1.83, 9.15, 6.62], [1.83, 9.16, 9.23], [3.66, 10.99, 9.31], [0.0, 7.33, 11.88], [1.83, 9.16, 11.88], [1.83, 9.16, 14.47], [3.66, 7.33, 14.47], [0.0, 7.33, 17.06], [1.83, 9.16, 17.06], [1.83, 9.1, 19.66], [0.0, 7.27, 19.67], [3.5, 7.23, 22.34], [1.84, 9.11, 22.19], [3.66, 14.65, 6.81], [1.83, 12.82, 6.62], [1.83, 12.82, 9.23], [3.66, 14.65, 9.31], [0.0, 10.99, 11.88], [1.83, 12.82, 11.88], [1.83, 12.82, 14.47], [3.66, 10.99, 14.47], [0.0, 10.99, 17.06], [1.83, 12.82, 17.06], [1.81, 12.82, 19.7], [3.64, 10.99, 19.59], [0.04, 10.91, 22.07], [1.77, 12.79, 22.24], [3.66, 18.31, 6.81], [1.83, 16.48, 6.62], [1.83, 16.48, 9.23], [3.66, 18.31, 9.31], [0.0, 14.65, 11.88], [1.83, 16.48, 11.88], [1.83, 16.48, 14.47], [3.66, 14.65, 14.47], [0.0, 14.65, 17.06], [1.83, 16.48, 17.06], [1.87, 16.49, 19.65], [0.02, 14.72, 19.74], [0.01, 14.68, 22.37], [2.03, 16.73, 22.46], [2.71, 9.04, 43.81], [2.71, 11.0, 43.01], [0.88, 10.05, 42.27], [2.71, 11.0, 40.86], [0.88, 9.99, 40.11], [2.71, 8.97, 39.38], [0.88, 9.94, 37.92], [2.71, 8.93, 37.18], [2.71, 10.98, 36.44], [2.71, 8.92, 34.98], [2.71, 10.97, 34.24], [0.88, 9.96, 33.5], [2.71, 10.96, 32.04], [0.88, 9.95, 31.3], [2.71, 8.94, 30.56], [0.87, 9.83, 29.11], [2.72, 8.85, 28.43], [2.69, 10.92, 27.75], [2.74, 8.82, 26.27], [2.69, 10.87, 25.65], [0.82, 9.91, 24.79], [0.88, 5.99, 43.81], [0.88, 7.95, 43.01], [2.71, 7.0, 42.27], [0.88, 7.95, 40.86], [2.71, 6.94, 40.11], [0.88, 5.92, 39.38], [2.71, 6.89, 37.92], [0.88, 5.88, 37.18], [0.88, 7.93, 36.44], [0.88, 5.87, 34.98], [0.88, 7.92, 34.24], [2.71, 6.91, 33.5], [0.88, 7.91, 32.04], [2.71, 6.9, 31.3], [0.88, 5.89, 30.56], [2.73, 6.88, 29.16], [0.98, 5.81, 28.34], [0.89, 7.78, 27.59], [1.04, 5.73, 25.99], [0.89, 7.97, 25.46], [3.03, 7.01, 24.49], [2.71, 2.94, 43.81], [2.71, 4.9, 43.01], [0.88, 3.95, 42.27], [2.71, 4.89, 40.86], [0.88, 3.88, 40.11], [2.71, 2.87, 39.38], [0.88, 3.84, 37.92], [2.71, 2.83, 37.18], [2.71, 4.87, 36.44], [2.71, 2.82, 34.98], [2.71, 4.86, 34.24], [0.88, 3.86, 33.5], [2.71, 4.85, 32.04], [0.88, 3.85, 31.3], [2.71, 2.84, 30.56], [0.91, 3.68, 28.94], [2.75, 2.76, 28.24], [2.84, 4.99, 27.6], [2.33, 3.04, 26.22], [2.93, 4.91, 25.35], [0.34, 3.5, 24.35], [0.88, 18.2, 43.81], [0.88, 1.84, 43.01], [2.71, 0.89, 42.27], [0.88, 1.84, 40.86], [2.71, 0.83, 40.11], [0.88, 18.13, 39.38], [2.71, 0.78, 37.92], [0.88, 18.09, 37.18], [0.88, 1.82, 36.44], [0.88, 18.08, 34.98], [0.88, 1.81, 34.24], [2.71, 0.8, 33.5], [0.88, 1.8, 32.04], [2.71, 0.79, 31.3], [0.88, 18.1, 30.56], [2.66, 0.86, 29.11], [0.91, 18.02, 28.33], [0.72, 1.52, 27.31], [0.99, 17.56, 25.8], [1.07, 1.67, 25.21], [2.88, 0.74, 24.79], [2.71, 15.15, 43.81], [2.71, 17.11, 43.01], [0.88, 16.15, 42.27], [2.71, 17.1, 40.86], [0.88, 16.09, 40.11], [2.71, 15.08, 39.38], [0.88, 16.05, 37.92], [2.71, 15.04, 37.18], [2.71, 17.08, 36.44], [2.71, 15.03, 34.98], [2.71, 17.07, 34.24], [0.88, 16.07, 33.5], [2.71, 17.06, 32.04], [0.88, 16.06, 31.3], [2.71, 15.05, 30.56], [0.88, 15.99, 29.07], [2.69, 15.05, 28.35], [2.75, 17.15, 27.67], [2.52, 15.09, 26.26], [2.87, 16.84, 25.18], [0.37, 15.25, 24.27], [0.88, 12.1, 43.81], [0.88, 14.05, 43.01], [2.71, 13.1, 42.27], [0.88, 14.05, 40.86], [2.71, 13.04, 40.11], [0.88, 12.02, 39.38], [2.71, 12.99, 37.92], [0.88, 11.99, 37.18], [0.88, 14.03, 36.44], [0.88, 11.98, 34.98], [0.88, 14.02, 34.24], [2.71, 13.01, 33.5], [0.88, 14.01, 32.04], [2.71, 13.0, 31.3], [0.88, 12.0, 30.56], [2.68, 12.99, 29.13], [0.85, 11.96, 28.43], [0.8, 13.94, 27.64], [0.86, 11.78, 26.34], [0.91, 13.79, 25.53], [2.71, 12.84, 24.99]], "largest_force_eV_per_A": 0.037}, "run_times": ["structure search with the learned potential PET-MAD and D3 (196 atoms): 354 s on 16 vCPUs (Intel Xeon).", "r²SCAN+rVV10 potentials and edges of a bulk crystal in our DFT code, 2 runs (2 to 3 atoms): 3 s each on 16 vCPUs (AMD EPYC).", "HSE06 band edges of a bulk crystal in our DFT code, 2 runs (2 to 3 atoms): 4 to 7 s each on 16 vCPUs (AMD EPYC, Intel Xeon).", "r²SCAN+rVV10 relaxation of a slab in our DFT code, 3 runs (70 to 196 atoms): 46 to 570 s each on 16 vCPUs (AMD EPYC).", "r²SCAN+rVV10 single point of a slab in our DFT code, 3 runs (70 to 196 atoms): 46 to 289 s each on 16 vCPUs (AMD EPYC)."]}